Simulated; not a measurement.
{"property": "local vibrational modes of a defect", "host": "quartz-type GeO₂", "formula": "GeO2", "defect": "Al on a site of Ge paired with an interstitial H", "symbol": "Al_Ge–H_i", "charge": "0", "space_group_of_the_host": "P3_121", "series": ["Local modes of an interstitial H paired with another defect, in quartz-type GeO₂", "Local modes of Al_Ge–H_i in quartz-type GeO₂, by charge", "Local modes of Al_Ge–H_i(0) across hosts"], "method": "Every value is calculated by DFT, and not measured, in the plane-wave PAW program VASP 6.6.1, and is in the meta-GGA r²SCAN unless it's under another method's name. The cell has 72 sites, on the lattice of r²SCAN in our DFT code, with one mean-value k-point, a cutoff of 500 eV and the PAW files Al, Ge_d, H_GW and O_GW_new. Each run began with a rough one in PBEsol. The form and spin that it starts from were the lowest at this charge in HSE06, in a search of many sites, shapes and spins in our DFT code, on an earlier build, in which this charge is stable for some Fermi levels. That leaves out states whose carrier spreads into the host's bands. Such a search misses a lower form in about 4% of cases. r²SCAN relaxed that start, and moved each light atom (H#2 and Al#1) by ±0.02 Å along three axes. The other force constants began as the perfect supercell's in r²SCAN, with guessed springs for new bonds. Those that a local mode needs were then calculated, by further moves along it, until at least 95% of it lay along calculated moves. That analysis is by our own code. To compare methods, the screened hybrid HSE06 and the GGAs PBEsol and RPBE were each set to relax the defect in that cell, and to move it there along the highest of those modes, up to three (only the highest of a degenerate set), allowing for a small change in their shape. All keep that one lattice. Each method's own would change its values. A stretch's anharmonic levels solve Schrödinger's equation on r²SCAN's curve along that mode alone. That leaves out its coupling to bends, rotation and the neighbours' own motion, which matters most for H between two atoms or in a strong hydrogen bond. There is no dispersion term, spin–orbit coupling, temperature or zero-point expansion of the lattice.", "lab_check": "For modes of H, r²SCAN passed a check against 43 measured lines, mostly stretches, in Si, Ge, III–V and II–VI compounds and oxides. Taking the anharmonic fundamental where one is given, it was 3.3% off on average and 12% at worst, and its changes between defects in one host were 15% off, with the right sign in all 61 that were over 3%. Ten of those stretches have only a harmonic value, which was 5% too high on average. With the same anharmonic shifts, HSE06 was about 4% off (mostly too high), PBEsol 6% (mostly too low) and RPBE 3%. For modes of heavier atoms, r²SCAN passed a check against 45 measured lines in semiconductors, with none in an oxide. It found no mode for one. Its harmonic values of the rest were 2.0% off on average and 9% at worst, and its changes between defects in one host were 8% off, with the right sign in 269 of the 270 that were over 3%. HSE06 was about 2% off, and PBEsol and RPBE 3 to 4% too low. Over both H and heavier atoms, 45 isotope shifts were 4.6% off. Most of the measured lines were read in abstracts, reviews and tables, and no mode in a gap of the host's bands was among them.", "known_error": "In 95 defects in oxides, nitrides and other crystals with wide gaps, a cell of about twice this size changed local modes by 0.5% on average and 2.6% at most, but for one that relaxed otherwise. A 2×2×2 k-mesh changed those of about 120 defects by 0.2% on average and 3% at most. Harder PAW files at 950 eV changed 115 defects' modes by 0.5% on average and 7% at most. Moving every atom changed three defects' by at most 0.2%. A mode near a band's edge can count as local in one cell and not in another, and one can be missed if it's weakly localised, above all in a gap, or if it lies mostly on a displaced neighbour. Under 1,000 cm⁻¹ HSE06's values, which come from its forces, are now and then rough. ", "definitions": "A local mode here lies outside the perfect crystal's phonon bands (over 1% above their top, or in a gap and 2.5% clear of them), and has at least 30% of its kinetic energy on the light atoms and their neighbours. The defect's other atoms may have modes of their own, which are given apart, and only where they were calculated and lie over 2% above the bands. The point group is that of the atoms within about 3 Å of the defect, to 0.05 Å. Modes that it makes degenerate are given as one, at their mean, since the cell's shape and its k-points can split them, and can lower the point group too. Wavenumbers are harmonic unless they're called anharmonic, and are for each element's commonest isotope. Whether a mode shows in infrared absorption or Raman scattering isn't calculated. A light atom's force constants and own wavenumbers are with every other atom held, along its three principal axes, and aren't lines of a spectrum. Its quartiles are those of the wavenumbers among which its kinetic energy along that axis is shared once all atoms move. Inside the host's bands these are rough, since they rest mostly on the perfect crystal's force constants, and are no sharp lines. A small v is a vacancy.", "notes": ["The perfect host's force constants were calculated with the PAW file Ge_d_GW in place of Ge_d.", "RPBE has no value for a mode that may mix strongly with others in that method, or that it found unstable."], "structure_in_r²SCAN": {"shape": "One Al lies on a 4-fold site of Ge, with 4 O at 1.72 to 1.89 Å. One H lies between the sites, with 1 O at 0.98 Å. Those two atoms are 2.41 Å apart.", "point_group": "C1", "atoms_Å": {"Al#1": "0.000 0.000 0.000", "H#2": "-1.121 -1.793 1.151", "O#3": "-0.268 -1.332 1.317", "O#4": "-0.589 1.456 0.692", "O#5": "1.677 0.067 -0.368", "O#6": "-0.883 -0.727 -1.293", "O#7": "-2.925 -2.782 0.740", "Ge#8": "2.502 -0.518 -1.756", "Ge#9": "-1.618 1.883 1.991", "Ge#10": "0.907 -2.554 1.995"}, "largest_force_left_eV/Å": 0.005}, "electrons_in_r²SCAN": {"net_spin_μB": 0, "least_gap_within_one_spin_at_the_k_point_eV": 4.37, "energies_of_other_net_spins_above_it_unrelaxed_eV": {"2 μB": 4.53}}, "top_of_the_host's_phonon_bands_in_r²SCAN": "985 cm⁻¹, from the force constants of a perfect cell of 126 sites. Those lack the long-range field of the longest longitudinal optical waves, which may lie higher, or in a gap. Without that field a gap among the optical bands can also close, and a mode in it then isn't listed.", "local_modes": [{"r²SCAN_wavenumber_cm⁻¹": 3440, "degeneracy": 1, "lies": "249% above the host's phonon bands", "motion": "It mainly stretches O#3–H#2.", "shares_of_its_kinetic_energy": {"H#2": 0.94, "O#3": 0.06}, "moves_for_a_longest_of_1": {"H#2": "-0.87 -0.46 -0.16", "O#3": "0.05 0.03 0.01"}, "changes_of_bonds_with_those_moves": {"H#2–O#3": 1.06}, "direction_of_H#2's_move": "81° from the c axis", "isotopes_in_r²SCAN": [{"change": "D in place of H at H#2", "wavenumber_cm⁻¹": 2506, "shift_cm⁻¹": -934.6, "ratio_of_H's_to_D's": 1.373}, {"change": "¹⁸O in place of ¹⁶O at O#3", "wavenumber_cm⁻¹": 3429, "shift_cm⁻¹": -11.4}], "anharmonic_in_r²SCAN": {"fundamental_cm⁻¹": 3218, "change_from_the_harmonic_%": -6.5, "first_overtone_cm⁻¹": 6188, "fundamental_with_D_cm⁻¹": 2390, "ratio_of_H's_to_D's": 1.346, "change_in_O#3–H#2_in_Å_and_energy_in_eV": ["-0.259 2.862", "-0.129 0.484", "0.000 0.000", "0.129 0.252", "0.259 0.743", "0.388 1.230", "0.518 1.604"], "notes": ["Of the terms that are left out, the neighbours' giving way to its mean pull would by itself lower it by roughly 2%."]}, "by_method_cm⁻¹": {"r²SCAN": 3440, "HSE06": 3527, "PBEsol": 3178, "RPBE": 3375}, "methods'_range_as_%_of_their_mean": 10.3}, {"r²SCAN_wavenumber_cm⁻¹": 1190, "degeneracy": 1, "lies": "21% above the host's phonon bands", "motion": "H#2 moves across its bond to O#3: a bend, or wag.", "shares_of_its_kinetic_energy": {"H#2": 0.9, "O#3": 0.08}, "moves_for_a_longest_of_1": {"H#2": "-0.34 0.80 -0.50", "O#3": "0.01 -0.06 0.04"}, "direction_of_H#2's_move": "60° from the c axis", "isotopes_in_r²SCAN": [{"change": "D in place of H at H#2", "no_value": "It then mixes with other modes, or no longer counts as local."}, {"change": "¹⁸O in place of ¹⁶O at O#3", "wavenumber_cm⁻¹": 1184, "shift_cm⁻¹": -5.2}], "by_method_cm⁻¹": {"r²SCAN": 1190, "HSE06": 1211, "PBEsol": 1182, "RPBE": 1177}, "methods'_range_as_%_of_their_mean": 2.8}, {"r²SCAN_wavenumber_cm⁻¹": 675, "degeneracy": 1, "lies": "in the gap between the host's phonon bands, from 613 to 855 cm⁻¹", "shares_of_its_kinetic_energy": {"O#3": 0.24, "H#2": 0.24, "Al#1": 0.19, "O#5": 0.08, "O#6": 0.06, "Ge#10": 0.04, "Ge#8": 0.02}, "moves_for_a_longest_of_1": {"Al#1": "0.13 0.08 0.08", "H#2": "-0.55 0.52 0.66", "O#3": "-0.17 0.09 -0.16", "O#4": "-0.04 -0.03 0.04", "O#5": "-0.04 -0.07 -0.12", "O#6": "0.07 -0.10 -0.03"}, "changes_of_bonds_with_those_moves": {"Al#1–O#5": -0.13, "Al#1–O#6": 0.19, "Al#1–O#3": -0.13}, "direction_of_H#2's_move": "49° from the c axis", "isotopes_in_r²SCAN": [{"change": "D in place of H at H#2", "wavenumber_cm⁻¹": 656, "shift_cm⁻¹": -19.1, "ratio_of_H's_to_D's": 1.029}, {"change": "¹⁸O in place of ¹⁶O at O#3", "wavenumber_cm⁻¹": 670, "shift_cm⁻¹": -5.2}], "by_method_cm⁻¹": {"r²SCAN": 675, "HSE06": 680, "PBEsol": 692}, "methods'_range_as_%_of_their_mean": 2.5}, {"r²SCAN_wavenumber_cm⁻¹": 656, "degeneracy": 1, "lies": "in the gap between the host's phonon bands, from 613 to 855 cm⁻¹", "shares_of_its_kinetic_energy": {"O#3": 0.51, "Al#1": 0.13, "O#5": 0.07, "O#6": 0.07, "Ge#10": 0.07, "H#2": 0.04, "Ge#8": 0.02}, "moves_for_a_longest_of_1": {"Al#1": "0.28 0.25 0.05", "H#2": "0.31 -0.63 0.71", "O#3": "0.42 -0.73 0.46", "O#5": "-0.16 -0.16 -0.27", "O#6": "0.29 -0.16 -0.12", "Ge#8": "-0.04 0.04 0.08", "Ge#10": "-0.09 0.12 -0.06"}, "changes_of_bonds_with_those_moves": {"Al#1–O#4": -0.14, "Al#1–O#5": -0.38, "Al#1–O#6": 0.3, "Al#1–O#3": 0.95}, "isotopes_in_r²SCAN": [{"change": "D in place of H at H#2", "no_value": "It then mixes with other modes, or no longer counts as local."}, {"change": "¹⁸O in place of ¹⁶O at O#3", "wavenumber_cm⁻¹": 633, "shift_cm⁻¹": -22.6}]}, {"r²SCAN_wavenumber_cm⁻¹": 637, "degeneracy": 1, "lies": "in the gap between the host's phonon bands, from 613 to 855 cm⁻¹, but so near them that the longest longitudinal optical waves, which the cell lacks, may reach it", "shares_of_its_kinetic_energy": {"Al#1": 0.35, "O#5": 0.13, "O#4": 0.12, "Ge#9": 0.1, "Ge#8": 0.08, "O#6": 0.06}, "moves_for_a_longest_of_1": {"Al#1": "0.61 -0.57 -0.55", "H#2": "-0.02 -0.10 -0.42", "O#3": "-0.19 0.07 0.07", "O#4": "0.37 0.35 -0.58", "O#5": "-0.21 -0.31 -0.68", "O#6": "-0.32 0.34 0.23", "O#7": "0.02 -0.05 -0.01", "Ge#8": "-0.16 0.09 0.23", "Ge#9": "-0.20 0.09 0.23", "Ge#10": "0.05 -0.01 -0.03"}, "changes_of_bonds_with_those_moves": {"Al#1–O#4": 0.85, "Al#1–O#5": -0.77, "Al#1–O#6": -0.48}, "direction_of_Al#1's_move": "57° from the c axis"}, {"r²SCAN_wavenumber_cm⁻¹": 345, "degeneracy": 1, "lies": "in the gap between the host's phonon bands, from 330 to 444 cm⁻¹, but so near them that the longest longitudinal optical waves, which the cell lacks, may reach it", "shares_of_its_kinetic_energy": {"Al#1": 0.14, "O#5": 0.13, "O#4": 0.13, "Ge#8": 0.09, "Ge#9": 0.06, "Ge#10": 0.03}, "moves_for_a_longest_of_1": {"Al#1": "-0.73 0.32 0.04", "H#2": "-0.09 -0.56 0.00", "O#3": "-0.29 -0.20 0.03", "O#4": "0.25 0.90 -0.26", "O#5": "-0.79 -0.35 -0.50", "O#6": "0.20 -0.03 -0.31", "O#7": "0.06 0.04 0.03", "Ge#8": "0.35 0.12 0.04", "Ge#9": "-0.01 -0.30 0.04", "Ge#10": "0.12 -0.17 0.06"}, "changes_of_bonds_with_those_moves": {"Al#1–O#3": 0.3}}], "light_atoms_in_r²SCAN": [{"atom": "H#2", "neighbours_Å": {"O#3": 0.984}, "nearest_N_O_or_F_that_it_faces": "O#7, at 2.10 Å from it and 3.08 Å from O#3, with an angle of 178° at the H", "principal_axes": [{"axis": "-0.87 -0.46 -0.16", "force_constant_eV/Å²": 41.3, "own_wavenumber_cm⁻¹": 3338, "quartiles_cm⁻¹": [3440, 3440, 3440]}, {"axis": "0.33 -0.81 0.49", "force_constant_eV/Å²": 4.87, "own_wavenumber_cm⁻¹": 1146, "quartiles_cm⁻¹": [1190, 1190, 1190]}, {"axis": "0.35 -0.38 -0.86", "force_constant_eV/Å²": 1.27, "own_wavenumber_cm⁻¹": 585, "quartiles_cm⁻¹": [560, 610, 610]}], "harmonic_zero_point_energy_saved_by_D_meV": 89}, {"atom": "Al#1", "neighbours_Å": {"O#4": 1.716, "O#5": 1.718, "O#6": 1.726, "O#3": 1.893}, "principal_axes": [{"axis": "-0.65 0.55 0.52", "force_constant_eV/Å²": 36.5, "own_wavenumber_cm⁻¹": 607, "quartiles_cm⁻¹": [330, 640, 640]}, {"axis": "0.76 0.49 0.43", "force_constant_eV/Å²": 33.5, "own_wavenumber_cm⁻¹": 581, "quartiles_cm⁻¹": [220, 610, 680]}, {"axis": "0.02 -0.67 0.74", "force_constant_eV/Å²": 15.7, "own_wavenumber_cm⁻¹": 398, "quartiles_cm⁻¹": [220, 320, 510]}]}], "bonds_by_method_Å": {"H#2–O#3": {"r²SCAN": 0.984, "HSE06": 0.979, "PBEsol": 1.004, "RPBE": 0.989}, "H#2···O#7": {"r²SCAN": 2.098, "HSE06": 2.102, "PBEsol": 1.957, "RPBE": 2.087}, "mean from Al#1 to O#4, O#5 and O#6": {"r²SCAN": 1.72, "HSE06": 1.714, "PBEsol": 1.729, "RPBE": 1.735}}, "host_crystal": {"primitive_cell_Å": ["4.9873 0.0000 0.0000", "-2.4936 4.3191 0.0000", "0.0000 0.0000 5.6746"], "supercell_matrices": {"72 sites": [[-1, -2, -1], [1, 2, -1], [2, 0, 1]]}}, "run_times": ["r²SCAN relaxation, force constants and local modes, in VASP, in the small cell (73 atoms): 10,096 s on 16 vCPUs (AMD EPYC).", "HSE06 relaxation and displacements, in VASP, in the small cell (73 atoms): 2,997 s on 32 vCPUs (AMD EPYC).", "PBEsol relaxation and displacements, in VASP, in the small cell (73 atoms): 593 s on 16 vCPUs (AMD EPYC).", "RPBE relaxation and displacements, in VASP, in the small cell (73 atoms): 934 s on 16 vCPUs (AMD EPYC).", "r²SCAN single point at another spin, in VASP, in the small cell (73 atoms): 311 s on 16 vCPUs (Intel Xeon)."]}